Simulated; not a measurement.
{"material": "R-3 SbI₃(10-11) on I4/mmm CaO₂(001)", "family": "junctions of semiconductors and insulators", "design": {"substrate": "CaO2", "film": "SbI3", "fit": 1}, "method": "One abrupt interface between two stoichiometric slabs in vacuum, at 0 K, with the film strained to the substrate. Indices are on the axes of each space group's standard setting. Each crystal was relaxed beforehand in r²SCAN+rVV10 in VASP. The learned potential PET-MAD ranked its faces and endings, and with D3 chose the arrangement, and but for magnetic metals and some other magnets set the film's thinning and inner displacements and each slab's far face, which DFT holds as they are. r²SCAN+rVV10 in our DFT code (PAW, 480 eV, dipole correction) relaxed up to 6 Å on each side of the interface, and the same atoms of each slab alone, for up to three pairs of endings. The values are those of the pair with the highest work of separation less the cost of its two cuts, which is the potential's less what the bare slabs gain in DFT. Band edges are those of the unstrained bulk crystals in HSE06, plus any spin–orbit shift from r²SCAN in VASP, lined up by the atoms' potentials in each slab's middle, and followed to the interface along any field there.", "check_against_measurements": {"summary": "The valence offsets were compared with published measurements on 103 pairs, whatever face was measured, and the conduction offsets on 40, many of them derived from measured gaps. They were 0.91 and 0.93 eV off (root mean square). Half of the valence offsets were within 0.38 eV, but 19 missed by over 1 eV, and the worst by 3.9 eV. Sorted afterwards, those with a face that is said to be made neutral by a partly filled plane, or with a warning of a field, did no better than predicting no change, and those with a gap of over 6 eV were about 1.2 eV off. The work and the dipole are unchecked. About a fifth of the library was added after this comparison: most of its magnets, ordered alloys and semimetals, every crystal of over 24 atoms, and those with Pr, Nd or a noble gas.", "properties": {"valence offset": {"bar": "missed, with a mean error in a change of 0.92 eV, against a bar of 0.35 and 1.76 for predicting no change", "least_change_taken_as_resolved": "0.95 eV"}, "conduction offset": {"bar": "missed, with a mean error in a change of 0.70 eV, against a bar of 0.35 and 1.42 for predicting no change", "least_change_taken_as_resolved": "0.95 eV"}}}, "known_limit": "Our DFT code often warns that a k-mesh, which is shifted off Γ, lacks the crystal's symmetry. For 107 bulk crystals with that warning, the HSE06 gaps were within 0.1 eV of VASP's. Its effect on the slabs is untested.", "warnings": ["Nothing tests how far the two crystals would react in time, or whether this interface could be grown. Other faces, endings or oxygen contents can give very different values."], "substrate": {"formula": "CaO2", "space_group": "I4/mmm", "lattice_lengths_A": [3.273, 3.273, 6.634], "face": "(001)", "cells_in_the_ending": 1, "outer_planes_before_relaxing": "O, Ca at 0.8 Å, O at 1.5 Å", "on_the_relaxed_bare_face": "each element's outermost atom lies at a depth of 0.0 Å for O and 0.8 Å for Ca", "hse06_gap_eV": 5.11, "r2scan_rvv10_gap_without_spin_orbit_coupling_eV": 3.51, "spin_orbit_coupling_included": false, "bare_ionisation_energy_eV": 6.45, "bare_electron_affinity_eV": 1.34}, "film": {"formula": "SbI3", "space_group": "R-3", "lattice_lengths_A": [7.431, 7.431, 20.74], "face": "(10-11)", "cells_in_the_ending": 1, "outer_planes_before_relaxing": "I, I at 1.0 Å, Sb at 1.5 Å, I at 2.1 Å", "on_the_relaxed_bare_face": "each element's outermost atom lies at a depth of 0.0 Å for I and 1.6 Å for Sb", "note": "The lattice lengths are the unstrained crystal's, and the bare levels the strained film's.", "hse06_gap_eV": 2.19, "r2scan_rvv10_gap_without_spin_orbit_coupling_eV": 2.27, "spin_orbit_coupling_included": true, "bare_ionisation_energy_eV": 6.25, "bare_electron_affinity_eV": 4.06}, "fit": "2 cells of SbI₃(10-11) on 10 of CaO₂(001), with [1-210] along [120], in 107.1 Å² and 228 atoms; the film is strained by +1.1% and −1.5% in the plane and +0.3% along its normal", "values": {"valence_offset_eV": 0.27, "conduction_offset_eV": -2.65, "work_of_separation_J_per_m2": 0.2, "shortest_distance_across_A": 3.02, "interface_dipole_eV": 0.08, "alignment": "straddling (type I), with the lower conduction edge in SbI₃ and the higher valence edge in SbI₃"}, "standard_errors": {}, "definitions": {"valence_offset_eV": "The film's valence edge less the substrate's.", "conduction_offset_eV": "The film's conduction edge less the substrate's.", "work_of_separation_J_per_m2": "The energy to part the interface into two relaxed slabs, with the film still strained.", "shortest_distance_across_A": "The shortest distance between an atom of the substrate and one of the film.", "interface_dipole_eV": "How far joining raises the film's levels against the substrate's, from where a common vacuum level puts them."}, "search": ["the learned potential PET-MAD, with D3's dispersion, relaxed 32 placings of 2 pairs of endings, and has a work of separation of 0.21 J/m² for this one", "CaO₂ ends, before relaxing and in one cell of its face, in O, Ca at 0.8 Å, O at 1.5 Å", "SbI₃ ends, before relaxing and in one cell of its face, in I, I at 1.0 Å, Sb at 1.5 Å, I at 2.1 Å"], "other_endings": ["in the same DFT with SbI₃ ending in I, I at 2.0 Å, Sb at 2.5 Å, which ranks 0.08 J/m² behind: valence offset +0.30 eV, conduction offset −2.62 eV, dipole +0.18 eV and work of separation 0.13 J/m², with a bare ionisation energy of 6.33 eV for SbI₃ and I–O nearest across (its joined cell's furthest atom, of I, moved 0.73 Å)"], "bonding": "shortest distance across 3.02 Å (I–O, the film's atom first); contacts within 1.17 times their covalent radii and 0.7 Å of both atoms' shortest: I–Ca 1.9 per nm² at 3.38–3.39 Å", "structure": {"cell_A": [[3.273, 6.546, 0.0], [-13.092, 6.546, 0.0], [0.0, 0.0, 51.2]], "symbols": "O Ca O O Ca O O Ca O O Ca O O Ca O O Ca O O Ca O O Ca O O Ca O O Ca O O Ca O O Ca O O Ca O O Ca O O Ca O O Ca O O Ca O O Ca O O Ca O O Ca O O Ca O O Ca O O Ca O O Ca O O Ca O O Ca O O Ca O O Ca O O Ca O O Ca O O Ca O O Ca O O Ca O O Ca O O Ca O O Ca O O Ca O O Ca O O Ca O O Ca O O Ca O O Ca O O Ca O O Ca O O Ca O O Ca O O Ca O O Ca O O Ca O O Ca O O Ca O O Ca O O Ca O O Ca O O Ca O O Ca O O Ca O O Ca O O Ca O O Ca O I I Sb I I Sb I I I I Sb I I Sb I I I I Sb I I Sb I I I I Sb I I Sb I I I I Sb I I Sb I I I I Sb I I Sb I I", "substrate_atoms": 180, "positions_from_the_learned_potential_A": [[-9.82, 6.54, 6.73], [-8.19, 8.18, 7.55], [-9.82, 6.54, 8.23], [-8.2, 8.19, 10.09], [-9.83, 6.55, 10.85], [-8.18, 8.18, 11.58], [-9.82, 6.55, 13.4], [-8.18, 8.18, 14.15], [-9.82, 6.55, 14.9], [-8.18, 8.18, 16.72], [-9.82, 6.55, 17.47], [-8.18, 8.18, 18.22], [-9.82, 6.55, 20.03], [-8.18, 8.17, 20.79], [-9.8, 6.5, 21.53], [-8.19, 8.15, 23.33], [-9.82, 6.54, 24.03], [-8.19, 8.17, 24.84], [-9.82, 9.81, 6.73], [-8.19, 11.45, 7.55], [-9.82, 9.81, 8.23], [-8.2, 11.46, 10.09], [-9.83, 9.82, 10.85], [-8.18, 11.46, 11.58], [-9.82, 9.82, 13.4], [-8.18, 11.46, 14.15], [-9.82, 9.82, 14.9], [-8.18, 11.46, 16.72], [-9.82, 9.82, 17.47], [-8.18, 11.46, 18.22], [-9.82, 9.82, 20.03], [-8.18, 11.43, 20.78], [-9.82, 9.78, 21.53], [-8.18, 11.44, 23.33], [-9.83, 9.81, 24.07], [-8.22, 11.49, 24.83], [-3.28, 9.81, 6.73], [-4.91, 4.9, 7.55], [-3.27, 9.81, 8.23], [-4.92, 4.91, 10.09], [-3.28, 9.82, 10.85], [-4.91, 4.91, 11.58], [-6.55, 3.27, 13.4], [-4.91, 4.91, 14.15], [-6.55, 3.27, 14.9], [-4.91, 4.91, 16.72], [-6.55, 3.27, 17.47], [-4.91, 4.91, 18.22], [-6.55, 3.27, 20.03], [-4.9, 4.89, 20.77], [-3.25, 9.78, 21.53], [-4.9, 4.91, 23.42], [-3.28, 9.82, 24.18], [-4.91, 4.91, 24.93], [-6.55, 6.54, 6.73], [-4.91, 8.18, 7.55], [-6.55, 6.54, 8.23], [-4.92, 8.19, 10.09], [-6.56, 6.55, 10.85], [-4.91, 8.18, 11.58], [-6.55, 6.55, 13.4], [-4.91, 8.18, 14.15], [-6.55, 6.55, 14.9], [-4.91, 8.18, 16.72], [-6.55, 6.55, 17.47], [-4.91, 8.18, 18.22], [-6.55, 6.55, 20.03], [-4.9, 8.17, 20.76], [-6.52, 6.5, 21.53], [-4.92, 8.18, 23.43], [-6.55, 6.53, 24.05], [-4.9, 8.16, 24.94], [-6.55, 9.81, 6.73], [-8.19, 4.9, 7.55], [-6.55, 9.81, 8.23], [-8.2, 4.91, 10.09], [-6.56, 9.82, 10.85], [-8.18, 4.91, 11.58], [-6.55, 9.82, 13.4], [-8.18, 4.91, 14.15], [-6.55, 9.82, 14.9], [-8.18, 4.91, 16.72], [-6.55, 9.82, 17.47], [-8.18, 4.91, 18.22], [-6.55, 9.82, 20.03], [-8.18, 4.88, 20.78], [-6.52, 9.77, 21.53], [-8.17, 4.89, 23.39], [-6.55, 9.81, 24.14], [-8.2, 4.92, 24.9], [-3.28, 3.26, 6.73], [-1.64, 4.9, 7.55], [-3.27, 3.27, 8.23], [-1.65, 4.91, 10.09], [-3.28, 3.27, 10.85], [-1.64, 4.91, 11.58], [-3.27, 3.27, 13.4], [-1.64, 4.91, 14.15], [-3.27, 3.27, 14.9], [-1.64, 4.91, 16.72], [-3.27, 3.27, 17.47], [-1.64, 4.91, 18.22], [-3.27, 3.27, 20.03], [-1.63, 4.89, 20.8], [-3.26, 3.24, 21.53], [-1.62, 4.95, 23.35], [-3.27, 3.27, 24.14], [-1.63, 4.9, 24.85], [-3.28, 6.54, 6.73], [-1.64, 8.18, 7.55], [-3.27, 6.54, 8.23], [-1.65, 8.19, 10.09], [-3.28, 6.55, 10.85], [-1.64, 8.18, 11.58], [-3.27, 6.55, 13.4], [-1.64, 8.18, 14.15], [-3.27, 6.55, 14.9], [-1.64, 8.18, 16.72], [-3.27, 6.55, 17.47], [-1.64, 8.18, 18.22], [-3.27, 6.55, 20.03], [-1.63, 8.17, 20.78], [-3.27, 6.52, 21.53], [-1.64, 8.19, 23.42], [-3.27, 6.55, 24.08], [-1.63, 8.16, 24.93], [-9.82, 13.08, 6.73], [-11.46, 8.18, 7.55], [-9.82, 13.09, 8.23], [-11.47, 8.19, 10.09], [3.26, 6.55, 10.85], [-11.46, 8.18, 11.58], [0.0, 0.0, 13.4], [-11.46, 8.18, 14.15], [0.0, 0.0, 14.9], [-11.46, 8.18, 16.72], [0.0, 0.0, 17.47], [-11.46, 8.18, 18.22], [0.0, 0.0, 20.03], [-11.45, 8.17, 20.76], [-9.81, 13.06, 21.53], [-11.46, 8.18, 23.37], [3.27, 6.54, 24.02], [-11.45, 8.17, 24.88], [-0.0, 3.26, 6.73], [1.63, 4.9, 7.55], [-0.0, 3.27, 8.23], [1.62, 4.91, 10.09], [-0.01, 3.27, 10.85], [1.64, 4.91, 11.58], [0.0, 3.27, 13.4], [1.64, 4.91, 14.15], [0.0, 3.27, 14.9], [1.64, 4.91, 16.72], [0.0, 3.27, 17.47], [1.64, 4.91, 18.22], [0.0, 3.27, 20.03], [1.63, 4.89, 20.77], [0.01, 3.23, 21.53], [1.63, 4.93, 23.39], [0.0, 3.28, 24.09], [1.64, 4.89, 24.9], [-0.0, 6.54, 6.73], [-1.64, 1.63, 7.55], [-0.0, 6.54, 8.23], [-1.65, 1.64, 10.09], [-0.01, 6.55, 10.85], [-1.64, 1.64, 11.58], [0.0, 6.55, 13.4], [-1.64, 1.64, 14.15], [0.0, 6.55, 14.9], [-1.64, 1.64, 16.72], [0.0, 6.55, 17.47], [-1.64, 1.64, 18.22], [0.0, 6.55, 20.03], [-1.64, 1.62, 20.76], [0.02, 6.52, 21.53], [-1.64, 1.64, 23.4], [0.0, 6.55, 24.15], [-1.61, 1.61, 24.91], [-6.98, 6.93, 44.47], [-2.95, 7.51, 43.42], [-8.37, 8.7, 42.9], [-5.89, 10.4, 42.3], [-5.18, 4.58, 41.28], [-2.7, 5.88, 40.87], [-8.06, 7.48, 40.4], [-4.05, 8.15, 39.28], [-7.0, 11.03, 38.26], [-6.26, 5.21, 37.22], [-3.66, 6.62, 36.73], [-9.21, 8.04, 36.14], [-5.2, 8.73, 35.23], [-5.84, 3.61, 34.65], [-3.23, 5.01, 34.16], [-7.41, 5.74, 33.12], [-2.14, 8.64, 32.09], [-6.27, 9.29, 31.14], [-6.79, 4.36, 30.55], [-4.34, 5.76, 30.25], [-8.5, 6.42, 29.13], [-6.0, 8.08, 28.62], [-3.29, 9.26, 27.96], [-7.41, 10.11, 27.38], [1.2, 6.93, 44.47], [-11.13, 7.51, 43.42], [-3.46, 2.16, 42.9], [-0.98, 3.86, 42.3], [-10.09, 11.12, 41.28], [-10.88, 5.88, 40.87], [0.12, 7.48, 40.4], [-12.24, 8.15, 39.28], [-2.09, 4.48, 38.26], [1.92, 5.21, 37.22], [-11.84, 6.62, 36.73], [-1.03, 8.04, 36.14], [-0.29, 2.18, 35.23], [-10.75, 10.16, 34.65], [-8.14, 11.56, 34.16], [0.77, 5.74, 33.12], [-10.35, 8.65, 32.07], [-1.39, 2.65, 31.03], [1.36, 4.31, 30.51], [-9.31, 12.26, 30.07], [-0.36, 6.35, 28.97], [-1.23, 1.5, 28.46], [-11.52, 9.31, 27.93], [-2.84, 3.54, 27.44]], "relaxed_positions_A": [[-9.82, 6.54, 6.73], [-8.19, 8.18, 7.55], [-9.82, 6.54, 8.23], [-8.2, 8.19, 10.09], [-9.83, 6.55, 10.85], [-8.18, 8.18, 11.58], [-9.82, 6.55, 13.4], [-8.18, 8.18, 14.15], [-9.82, 6.55, 14.9], [-8.18, 8.18, 16.72], [-9.82, 6.55, 17.47], [-8.18, 8.18, 18.22], [-9.82, 6.55, 20.03], [-8.17, 8.17, 20.8], [-9.81, 6.52, 21.52], [-8.2, 8.13, 23.31], [-9.82, 6.53, 24.02], [-8.18, 8.19, 24.81], [-9.82, 9.81, 6.73], [-8.19, 11.45, 7.55], [-9.82, 9.81, 8.23], [-8.2, 11.46, 10.09], [-9.83, 9.82, 10.85], [-8.18, 11.46, 11.58], [-9.82, 9.82, 13.4], [-8.18, 11.46, 14.15], [-9.82, 9.82, 14.9], [-8.18, 11.46, 16.72], [-9.82, 9.82, 17.47], [-8.18, 11.46, 18.22], [-9.82, 9.82, 20.03], [-8.18, 11.44, 20.79], [-9.82, 9.8, 21.52], [-8.16, 11.42, 23.31], [-9.82, 9.81, 24.01], [-8.23, 11.49, 24.81], [-3.28, 9.81, 6.73], [-4.91, 4.9, 7.55], [-3.27, 9.81, 8.23], [-4.92, 4.91, 10.09], [-3.28, 9.82, 10.85], [-4.91, 4.91, 11.58], [-6.55, 3.27, 13.4], [-4.91, 4.91, 14.15], [-6.55, 3.27, 14.9], [-4.91, 4.91, 16.72], [-6.55, 3.27, 17.47], [-4.91, 4.91, 18.22], [-6.55, 3.27, 20.03], [-4.91, 4.89, 20.78], [-3.27, 9.79, 21.53], [-4.9, 4.9, 23.39], [-3.27, 9.81, 24.12], [-4.92, 4.91, 24.89], [-6.55, 6.54, 6.73], [-4.91, 8.18, 7.55], [-6.55, 6.54, 8.23], [-4.92, 8.19, 10.09], [-6.56, 6.55, 10.85], [-4.91, 8.18, 11.58], [-6.55, 6.55, 13.4], [-4.91, 8.18, 14.15], [-6.55, 6.55, 14.9], [-4.91, 8.18, 16.72], [-6.55, 6.55, 17.47], [-4.91, 8.18, 18.22], [-6.55, 6.55, 20.03], [-4.9, 8.17, 20.77], [-6.52, 6.51, 21.52], [-4.93, 8.17, 23.41], [-6.55, 6.53, 24.02], [-4.89, 8.17, 24.91], [-6.55, 9.81, 6.73], [-8.19, 4.9, 7.55], [-6.55, 9.81, 8.23], [-8.2, 4.91, 10.09], [-6.56, 9.82, 10.85], [-8.18, 4.91, 11.58], [-6.55, 9.82, 13.4], [-8.18, 4.91, 14.15], [-6.55, 9.82, 14.9], [-8.18, 4.91, 16.72], [-6.55, 9.82, 17.47], [-8.18, 4.91, 18.22], [-6.55, 9.82, 20.03], [-8.18, 4.89, 20.8], [-6.53, 9.78, 21.52], [-8.16, 4.88, 23.36], [-6.55, 9.81, 24.1], [-8.21, 4.92, 24.86], [-3.28, 3.26, 6.73], [-1.64, 4.9, 7.55], [-3.27, 3.27, 8.23], [-1.65, 4.91, 10.09], [-3.28, 3.27, 10.85], [-1.64, 4.91, 11.58], [-3.27, 3.27, 13.4], [-1.64, 4.91, 14.15], [-3.27, 3.27, 14.9], [-1.64, 4.91, 16.72], [-3.27, 3.27, 17.47], [-1.64, 4.91, 18.22], [-3.27, 3.27, 20.03], [-1.64, 4.9, 20.81], [-3.27, 3.24, 21.53], [-1.61, 4.93, 23.31], [-3.27, 3.26, 24.09], [-1.64, 4.89, 24.81], [-3.28, 6.54, 6.73], [-1.64, 8.18, 7.55], [-3.27, 6.54, 8.23], [-1.65, 8.19, 10.09], [-3.28, 6.55, 10.85], [-1.64, 8.18, 11.58], [-3.27, 6.55, 13.4], [-1.64, 8.18, 14.15], [-3.27, 6.55, 14.9], [-1.64, 8.18, 16.72], [-3.27, 6.55, 17.47], [-1.64, 8.18, 18.22], [-3.27, 6.55, 20.03], [-1.64, 8.17, 20.8], [-3.28, 6.53, 21.52], [-1.66, 8.19, 23.37], [-3.27, 6.54, 24.04], [-1.62, 8.16, 24.87], [-9.82, 13.08, 6.73], [-11.46, 8.18, 7.55], [-9.82, 13.09, 8.23], [-11.47, 8.19, 10.09], [3.26, 6.55, 10.85], [-11.46, 8.18, 11.58], [0.0, 0.0, 13.4], [-11.46, 8.18, 14.15], [0.0, 0.0, 14.9], [-11.46, 8.18, 16.72], [0.0, 0.0, 17.47], [-11.46, 8.18, 18.22], [0.0, 0.0, 20.03], [-11.45, 8.17, 20.78], [-9.82, 13.07, 21.52], [-11.47, 8.17, 23.34], [3.27, 6.54, 23.99], [-11.45, 8.18, 24.85], [-0.0, 3.26, 6.73], [1.63, 4.9, 7.55], [-0.0, 3.27, 8.23], [1.62, 4.91, 10.09], [-0.01, 3.27, 10.85], [1.64, 4.91, 11.58], [0.0, 3.27, 13.4], [1.64, 4.91, 14.15], [0.0, 3.27, 14.9], [1.64, 4.91, 16.72], [0.0, 3.27, 17.47], [1.64, 4.91, 18.22], [0.0, 3.27, 20.03], [1.64, 4.9, 20.77], [0.01, 3.24, 21.52], [1.65, 4.91, 23.35], [0.0, 3.27, 24.05], [1.63, 4.9, 24.85], [-0.0, 6.54, 6.73], [-1.64, 1.63, 7.55], [-0.0, 6.54, 8.23], [-1.65, 1.64, 10.09], [-0.01, 6.55, 10.85], [-1.64, 1.64, 11.58], [0.0, 6.55, 13.4], [-1.64, 1.64, 14.15], [0.0, 6.55, 14.9], [-1.64, 1.64, 16.72], [0.0, 6.55, 17.47], [-1.64, 1.64, 18.22], [0.0, 6.55, 20.03], [-1.64, 1.63, 20.77], [0.01, 6.53, 21.52], [-1.64, 1.63, 23.36], [0.0, 6.54, 24.02], [-1.61, 1.61, 24.86], [-6.98, 6.91, 44.51], [-2.95, 7.5, 43.45], [-8.37, 8.69, 42.94], [-5.88, 10.39, 42.33], [-5.17, 4.57, 41.31], [-2.7, 5.87, 40.91], [-8.06, 7.47, 40.44], [-4.05, 8.14, 39.32], [-7.0, 11.02, 38.3], [-6.26, 5.2, 37.26], [-3.66, 6.61, 36.77], [-9.21, 8.03, 36.17], [-5.19, 8.71, 35.27], [-5.83, 3.6, 34.68], [-3.23, 5.0, 34.2], [-7.41, 5.73, 33.15], [-2.12, 8.64, 32.14], [-6.27, 9.27, 31.13], [-6.79, 4.36, 30.57], [-4.33, 5.75, 30.27], [-8.49, 6.4, 29.15], [-6.0, 8.1, 28.59], [-3.3, 9.3, 27.95], [-7.46, 10.07, 27.36], [1.2, 6.91, 44.51], [-11.13, 7.5, 43.45], [-3.46, 2.15, 42.94], [-0.97, 3.84, 42.33], [-10.08, 11.11, 41.31], [-10.88, 5.87, 40.91], [0.13, 7.47, 40.44], [-12.23, 8.14, 39.32], [-2.09, 4.47, 38.3], [1.92, 5.2, 37.26], [-11.84, 6.61, 36.77], [-1.03, 8.03, 36.17], [-0.28, 2.17, 35.27], [-10.74, 10.15, 34.68], [-8.14, 11.55, 34.2], [0.77, 5.73, 33.15], [-10.31, 8.65, 32.12], [-1.39, 2.69, 31.09], [1.38, 4.33, 30.54], [-9.29, 12.28, 30.12], [-0.37, 6.38, 29.11], [-1.23, 1.56, 28.53], [-11.55, 9.33, 27.94], [-2.81, 3.55, 27.43]], "largest_force_eV_per_A": 0.019}, "run_times": ["structure search with the learned potential PET-MAD and D3 (228 atoms): 486 s on 16 vCPUs (AMD EPYC).", "r²SCAN+rVV10 potentials and edges of a bulk crystal in our DFT code, 2 runs (3 to 8 atoms): 4 to 7 s each on 16 vCPUs (AMD EPYC).", "HSE06 band edges of a bulk crystal in our DFT code, 2 runs (3 to 8 atoms): 6 to 41 s each on 16 vCPUs (AMD EPYC, Intel Xeon).", "r²SCAN+rVV10 relaxation of a slab in our DFT code, 5 runs (48 to 228 atoms): 53 to 1,124 s each on 16 vCPUs (Intel Xeon).", "r²SCAN+rVV10 single point of a slab in our DFT code, 5 runs (48 to 228 atoms): 73 to 1,092 s each on 16 vCPUs (Intel Xeon)."]}